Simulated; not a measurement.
{"material": "amorphous Ge₂₇As₁₅Se₃₁.₃Te₂₆.₇", "family": "chalcogenide glasses", "design": {"Ge": 27, "As": 15, "Sb": 0, "Si": 0, "Ga": 0, "chalcogens": {"Se": 54, "Te": 46}}, "nominal_atomic_percent": {"Ge": 27, "As": 15, "Se": 31.32, "Te": 26.68}, "method": "One small cell of this glass, which a learned potential quenched from the melt. r²SCAN-D3 in the DFT code relaxed the atoms without spin, in a cell whose volume the potential had set, and HSE06 was run on the result. A gap lies between a cell's highest filled and lowest empty levels at Γ. The gap without tail states leaves about four orbitals per hundred atoms out of each band. The formation energy is from the elements' crystals, with no correction. The quench is many orders of magnitude faster than any real melt's, and the glass has no hydrogen or pores, so a deposited film may be denser or lighter. This composition may crystallise or unmix when it is really melted. In tests r²SCAN-D3 lowered the potential's resting cells by 20 to 75 meV/atom, so the potential's structures are approximate.", "check_against_measurements": "None of these values has been checked against measurements.", "atoms_in_the_cell": {"As": 12, "Ge": 22, "Se": 25, "Te": 21}, "shows_crystalline_order": false, "formation_energy_ev_per_atom": -0.031, "r2scan_gap_ev": 0.754, "r2scan_gap_without_tail_states_ev": 1.125, "hse06_gap_ev": 1.132, "hse06_gap_without_tail_states_ev": 1.522, "relaxation": {"converged": true, "steps": 15, "energy_change_ev": -2.707, "largest_force_left_ev_per_angstrom": 0.052}, "structure_from_the_learned_potential": {"cubic_cell_side_angstrom": 13.628, "positions_angstrom": {"As": [[6.751, 6.919, 2.192], [12.769, 6.78, 5.073], [7.01, 1.88, 8.845], [1.19, 7.584, 3.761], [6.079, 7.061, 4.605], [11.671, 2.307, 12.377], [3.932, 12.692, 11.941], [9.732, 10.133, 11.89], [1.522, 3.317, 7.41], [8.155, 1.447, 6.658], [13.359, 4.567, 2.051], [5.673, 11.858, 10.384]], "Ge": [[7.82, 9.137, 1.771], [7.614, 13.42, 10.103], [7.317, 1.432, 13.475], [8.031, 12.621, 6.651], [7.879, 0.476, 3.371], [13.364, 6.886, 7.518], [5.748, 11.658, 6.62], [5.193, 4.432, 12.924], [4.227, 6.074, 11.17], [0.115, 12.463, 5.784], [13.24, 3.326, 8.997], [2.106, 0.846, 7.313], [10.915, 2.866, 5.802], [7.439, 5.452, 10.303], [3.061, 9.102, 12.487], [7.25, 10.477, 3.817], [10.976, 10.211, 0.377], [3.411, 5.752, 1.991], [13.576, 10.023, 6.08], [12.221, 0.007, 13.294], [0.288, 1.595, 4.11], [0.456, 11.409, 12.347]], "Se": [[6.578, 13.464, 1.493], [4.771, 3.885, 1.626], [8.866, 0.286, 12.063], [12.058, 5.416, 8.908], [10.133, 8.683, 1.986], [2.287, 11.049, 10.835], [12.262, 12.401, 11.198], [5.106, 11.389, 4.318], [12.113, 0.073, 4.515], [5.514, 2.176, 12.085], [8.499, 7.449, 9.52], [6.388, 1.381, 5.012], [11.821, 8.976, 4.871], [0.206, 13.223, 8.064], [0.639, 2.346, 1.886], [9.017, 12.123, 4.396], [7.319, 5.573, 12.695], [2.062, 9.194, 5.309], [2.691, 5.774, 4.262], [10.8, 12.437, 1.217], [5.352, 5.145, 9.263], [4.896, 8.369, 11.036], [0.856, 13.116, 0.309], [13.561, 3.556, 5.514], [4.605, 7.771, 1.495]], "Te": [[7.367, 10.113, 13.014], [11.54, 4.577, 0.138], [10.204, 7.609, 11.404], [13.362, 9.241, 13.565], [11.344, 1.611, 8.341], [8.986, 3.46, 9.623], [5.823, 9.273, 7.601], [1.389, 5.75, 0.377], [7.189, 4.782, 5.355], [9.269, 11.854, 8.766], [2.35, 0.041, 4.764], [4.433, 13.212, 8.332], [2.302, 6.509, 7.857], [1.706, 6.189, 10.54], [8.464, 3.449, 1.15], [7.875, 8.669, 5.757], [10.004, 1.94, 2.884], [4.224, 11.061, 0.334], [13.054, 9.267, 8.503], [0.4, 2.629, 11.39], [9.843, 5.379, 5.73]]}}, "structure_relaxed_by_dft": {"cubic_cell_side_angstrom": 13.628, "positions_angstrom": {"As": [[6.855, 6.862, 2.312], [12.789, 7.17, 5.076], [6.715, 1.758, 8.783], [1.342, 7.67, 4.003], [6.343, 7.17, 4.745], [11.568, 2.343, 12.254], [3.852, 12.31, 11.72], [9.569, 10.125, 11.876], [1.137, 3.581, 7.099], [7.949, 1.526, 6.622], [13.537, 4.505, 1.884], [5.708, 11.35, 10.323]], "Ge": [[7.922, 9.032, 1.707], [7.359, 13.207, 9.993], [7.083, 1.345, 13.344], [8.066, 12.714, 6.612], [7.779, 0.608, 3.244], [13.359, 7.217, 7.565], [5.956, 11.412, 6.574], [4.942, 4.353, 12.853], [3.96, 5.902, 11.071], [0.63, 12.743, 6.208], [13.043, 3.44, 8.796], [2.363, 1.466, 7.873], [10.823, 2.56, 5.661], [7.322, 5.32, 10.366], [2.919, 8.869, 12.694], [7.482, 10.423, 3.765], [10.953, 10.324, 0.26], [3.377, 5.819, 2.095], [0.263, 10.311, 6.258], [12.274, 0.1, 13.248], [0.808, 1.833, 4.198], [0.361, 11.389, 12.233]], "Se": [[6.315, 13.53, 1.521], [4.606, 3.877, 1.553], [8.584, 0.074, 11.991], [12.073, 5.669, 8.885], [10.246, 8.717, 1.917], [2.193, 10.705, 10.787], [12.141, 12.439, 11.192], [5.283, 11.04, 4.316], [12.768, 0.007, 4.614], [5.239, 2.086, 12.015], [8.514, 7.288, 9.663], [6.247, 1.351, 4.892], [12.306, 9.492, 4.66], [0.654, 13.38, 8.473], [0.446, 2.229, 1.746], [9.026, 12.297, 4.361], [7.022, 5.577, 12.748], [2.324, 9.179, 5.652], [2.671, 5.672, 4.38], [10.868, 12.522, 1.204], [5.245, 5.223, 9.192], [4.806, 8.081, 11.376], [0.95, 13.133, 0.077], [13.082, 3.749, 5.305], [4.688, 7.8, 1.802]], "Te": [[7.249, 10.067, 13.062], [11.505, 4.413, 0.267], [10.407, 7.688, 11.319], [13.273, 9.215, 13.44], [11.269, 1.657, 8.174], [8.697, 3.253, 9.617], [6.508, 9.156, 7.696], [1.504, 6.023, 0.351], [7.158, 4.998, 5.91], [9.325, 11.927, 8.723], [2.996, 13.628, 5.569], [4.083, 12.198, 8.12], [2.294, 7.216, 8.053], [1.501, 5.877, 10.402], [8.331, 3.392, 0.688], [8.364, 8.674, 5.677], [9.863, 1.935, 2.512], [4.021, 11.002, 0.368], [12.761, 9.578, 8.494], [0.292, 2.726, 11.206], [9.879, 5.213, 5.507]]}}, "run_times": ["a learned potential's quench at 0.5 K/ps in LAMMPS, 4 melts to a run, 4 runs (399 to 401 atoms): 5,845 to 5,945 s each on 4 vCPUs (AMD EPYC).", "a learned potential's quench of 6 small cells in LAMMPS (79 atoms): 235 s on 4 vCPUs (AMD EPYC).", "r²SCAN-D3 relaxation, 6 runs (79 to 81 atoms): 115 to 559 s each on 16 vCPUs (AMD EPYC, Intel Xeon).", "r²SCAN-D3 single point, 6 runs (79 to 81 atoms): 11 to 22 s each on 16 vCPUs (AMD EPYC, Intel Xeon).", "HSE06 single point, 6 runs (79 to 81 atoms): 33 to 90 s each on 16 vCPUs (AMD EPYC, Intel Xeon)."]}